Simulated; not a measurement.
{"series": "W clusters on Ir(111)", "what_changes": "the number of atoms", "about": "These values are gathered from the members' own records, and the series may have further members that aren't given here. A pair of members is compared in the methods that have both. The methods disagree on it if two put it in opposite orders, each by more than any stated margin, and it's otherwise too close to tell if one is within that margin. Signs are counted likewise. A percentage is null where the mean size is within the margin. Agreement between methods doesn't show that they're right.", "quantities": [{"quantity": "binding of the last atom, against a lone adatom, in eV", "methods_and_checks": ["Slab DFT in our DFT code, on the lowest flat and heaped clusters that a search with learned potentials and DFT found. Each semilocal method relaxed those, and any hybrid's or VASP's values are single points. A positive binding is a gain. One that breaks or much stretches a bond of the slab counts as reacted, and is used only where no other was found, or where most clusters react. A cluster is heaped if an atom sits on top of others, or stands over 1.2 Å above one and clearly further from the slab, so an upright one counts. Any other is called flat, and can be tilted, puckered or even three-dimensional. Either may be a saddle. This method missed our own marks against measurements. In r²SCAN+rVV10, dimers' binding on metals had a median error of 47% (0.09 eV; always guessing the measured median gives 34%), too strong in 6 of 14, with the right sign in 10 of 11 changes over 0.1 eV. Lone atoms' binding, nearly all on metals, had a median error of 26% (0.53 eV; always guessing the measured median gives 15%), too strong in 21 of 26, with the right sign in 48 of 62 changes over 0.1 eV. Whether the flat cluster of six is the lower gave the observed wetting in 50 of 59 pairs, and wrongly said 'wets' in 9 and 'does not wet' in 0, while guessing that metals alone are wetted gets 50. No nitride, silica or passivated face was among these. The search can miss a form's lowest cluster, and the slab, its mesh or a sheet's cell can be too small. A search of twice the effort from another seed, on 25 random pairs whose surface mostly stays intact, ended over 0.1 eV lower for 8 of 129 structures and as much higher for 1 (by at most 1.2 eV, or 11% of that one's binding against free atoms). It found 6 forms that the first hadn't, and missed 3. With a denser mesh (and a metal one layer thicker) or a wider sheet, the binding per atom of 12 clusters of four against free atoms moved by at most 0.09 eV (2%). Heaped less flat moved by at most 0.11 eV (10% of its mean size), but for one case whose new search missed the lowest heap, by 2.0 eV."], "members": [{"member": "2 atoms", "r²SCAN+rVV10": -0.26, "RPBE": -0.31, "PBEsol": -0.26}, {"member": "3 atoms", "r²SCAN+rVV10": 1.04, "RPBE": 0.95, "PBEsol": 1.16}, {"member": "4 atoms", "r²SCAN+rVV10": 0.18, "RPBE": 0.12, "PBEsol": 0.33}, {"member": "5 atoms", "r²SCAN+rVV10": 0.76, "RPBE": 0.64, "PBEsol": 0.8}, {"member": "6 atoms", "note": "Its own record lists doubts.", "r²SCAN+rVV10": 0.65, "RPBE": 0.54, "PBEsol": 0.69}], "agreement": {"margin": 0.05, "all methods": {"on_each_member's_sign": {"agree": 5, "disagree": 0}, "on_each_pair's_order": {"agree": 10, "disagree": 0}}, "RPBE against r²SCAN+rVV10": {"on_each_member's_sign": {"agree": 5, "disagree": 0}, "on_each_pair's_order": {"agree": 10, "disagree": 0}, "mean_difference": -0.086, "mean_absolute_difference_as_percent_of_the_mean_size": 14.9, "mean_absolute_difference_in_changes_between_members_as_percent_of_their_mean_size": 6.0}, "PBEsol against r²SCAN+rVV10": {"on_each_member's_sign": {"agree": 5, "disagree": 0}, "on_each_pair's_order": {"agree": 10, "disagree": 0}, "mean_difference": 0.07, "mean_absolute_difference_as_percent_of_the_mean_size": 12.1, "mean_absolute_difference_in_changes_between_members_as_percent_of_their_mean_size": 11.9}}}, {"quantity": "energy per atom over the bulk metal, in eV", "methods_and_checks": ["Slab DFT in our DFT code, on the lowest flat and heaped clusters that a search with learned potentials and DFT found. Each semilocal method relaxed those, and any hybrid's or VASP's values are single points. A positive binding is a gain. One that breaks or much stretches a bond of the slab counts as reacted, and is used only where no other was found, or where most clusters react. A cluster is heaped if an atom sits on top of others, or stands over 1.2 Å above one and clearly further from the slab, so an upright one counts. Any other is called flat, and can be tilted, puckered or even three-dimensional. Either may be a saddle. This method missed our own marks against measurements. In r²SCAN+rVV10, dimers' binding on metals had a median error of 47% (0.09 eV; always guessing the measured median gives 34%), too strong in 6 of 14, with the right sign in 10 of 11 changes over 0.1 eV. Lone atoms' binding, nearly all on metals, had a median error of 26% (0.53 eV; always guessing the measured median gives 15%), too strong in 21 of 26, with the right sign in 48 of 62 changes over 0.1 eV. Whether the flat cluster of six is the lower gave the observed wetting in 50 of 59 pairs, and wrongly said 'wets' in 9 and 'does not wet' in 0, while guessing that metals alone are wetted gets 50. No nitride, silica or passivated face was among these. The search can miss a form's lowest cluster, and the slab, its mesh or a sheet's cell can be too small. A search of twice the effort from another seed, on 25 random pairs whose surface mostly stays intact, ended over 0.1 eV lower for 8 of 129 structures and as much higher for 1 (by at most 1.2 eV, or 11% of that one's binding against free atoms). It found 6 forms that the first hadn't, and missed 3. With a denser mesh (and a metal one layer thicker) or a wider sheet, the binding per atom of 12 clusters of four against free atoms moved by at most 0.09 eV (2%). Heaped less flat moved by at most 0.11 eV (10% of its mean size), but for one case whose new search missed the lowest heap, by 2.0 eV."], "members": [{"member": "2 atoms", "r²SCAN+rVV10": 1.82, "RPBE": 1.68, "PBEsol": 1.86}, {"member": "3 atoms", "r²SCAN+rVV10": 1.43, "RPBE": 1.31, "PBEsol": 1.43}, {"member": "4 atoms", "r²SCAN+rVV10": 1.45, "RPBE": 1.34, "PBEsol": 1.42}, {"member": "5 atoms", "r²SCAN+rVV10": 1.35, "RPBE": 1.25, "PBEsol": 1.32}, {"member": "6 atoms", "note": "Its own record lists doubts.", "r²SCAN+rVV10": 1.3, "RPBE": 1.2, "PBEsol": 1.28}], "agreement": {"margin": 0.04, "all methods": {"on_each_member's_sign": {"agree": 5, "disagree": 0}, "on_each_pair's_order": {"agree": 8, "disagree": 0, "too_close_to_tell": 2}}, "RPBE against r²SCAN+rVV10": {"on_each_member's_sign": {"agree": 5, "disagree": 0}, "on_each_pair's_order": {"agree": 9, "disagree": 0, "too_close_to_tell": 1}, "mean_difference": -0.114, "mean_absolute_difference_as_percent_of_the_mean_size": 7.8, "mean_absolute_difference_in_changes_between_members_as_percent_of_their_mean_size": 8.8}, "PBEsol against r²SCAN+rVV10": {"on_each_member's_sign": {"agree": 5, "disagree": 0}, "on_each_pair's_order": {"agree": 8, "disagree": 0, "too_close_to_tell": 2}, "mean_difference": -0.008, "mean_absolute_difference_as_percent_of_the_mean_size": 1.6, "mean_absolute_difference_in_changes_between_members_as_percent_of_their_mean_size": 14.9}}}, {"quantity": "heaped less flat, for the whole cluster (positive if flat is lower), in eV", "methods_and_checks": ["Slab DFT in our DFT code, on the lowest flat and heaped clusters that a search with learned potentials and DFT found. Each semilocal method relaxed those, and any hybrid's or VASP's values are single points. A positive binding is a gain. One that breaks or much stretches a bond of the slab counts as reacted, and is used only where no other was found, or where most clusters react. A cluster is heaped if an atom sits on top of others, or stands over 1.2 Å above one and clearly further from the slab, so an upright one counts. Any other is called flat, and can be tilted, puckered or even three-dimensional. Either may be a saddle. This method missed our own marks against measurements. In r²SCAN+rVV10, dimers' binding on metals had a median error of 47% (0.09 eV; always guessing the measured median gives 34%), too strong in 6 of 14, with the right sign in 10 of 11 changes over 0.1 eV. Lone atoms' binding, nearly all on metals, had a median error of 26% (0.53 eV; always guessing the measured median gives 15%), too strong in 21 of 26, with the right sign in 48 of 62 changes over 0.1 eV. Whether the flat cluster of six is the lower gave the observed wetting in 50 of 59 pairs, and wrongly said 'wets' in 9 and 'does not wet' in 0, while guessing that metals alone are wetted gets 50. No nitride, silica or passivated face was among these. The search can miss a form's lowest cluster, and the slab, its mesh or a sheet's cell can be too small. A search of twice the effort from another seed, on 25 random pairs whose surface mostly stays intact, ended over 0.1 eV lower for 8 of 129 structures and as much higher for 1 (by at most 1.2 eV, or 11% of that one's binding against free atoms). It found 6 forms that the first hadn't, and missed 3. With a denser mesh (and a metal one layer thicker) or a wider sheet, the binding per atom of 12 clusters of four against free atoms moved by at most 0.09 eV (2%). Heaped less flat moved by at most 0.11 eV (10% of its mean size), but for one case whose new search missed the lowest heap, by 2.0 eV."], "members": [{"member": "4 atoms", "r²SCAN+rVV10": 1.05, "RPBE": 0.68, "PBEsol": 1.1}, {"member": "5 atoms", "r²SCAN+rVV10": 1.23, "RPBE": 0.88, "PBEsol": 1.22}, {"member": "6 atoms", "note": "Its own record lists doubts.", "r²SCAN+rVV10": 0.82, "RPBE": 0.55, "PBEsol": 0.82}], "agreement": {"margin": 0.05, "all methods": {"on_each_member's_sign": {"agree": 3, "disagree": 0}, "on_each_pair's_order": {"agree": 3, "disagree": 0}}, "RPBE against r²SCAN+rVV10": {"on_each_member's_sign": {"agree": 3, "disagree": 0}, "on_each_pair's_order": {"agree": 3, "disagree": 0}, "mean_difference": -0.33, "mean_absolute_difference_as_percent_of_the_mean_size": 31.9, "mean_absolute_difference_in_changes_between_members_as_percent_of_their_mean_size": 24.4}, "PBEsol against r²SCAN+rVV10": {"on_each_member's_sign": {"agree": 3, "disagree": 0}, "on_each_pair's_order": {"agree": 3, "disagree": 0}, "mean_difference": 0.0133, "mean_absolute_difference_as_percent_of_the_mean_size": 1.9, "mean_absolute_difference_in_changes_between_members_as_percent_of_their_mean_size": 14.6}}}]}